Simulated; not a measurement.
{"formula": "Y4Ni2Zn5", "space_group": "P2/m", "property": "Bader charges", "method": {"name": "r²SCAN, with Bader's analysis of the density", "program": "our DFT code", "known_error": "In our tests on over 100 crystals, our DFT code's and VASP's mean charges of an element differed by 0.01 e in the median, and by about 0.3 e at most, in perchlorates, where our DFT code's match a calculation with all the electrons."}, "notes": ["Sites are numbered by element in the order of the structure's list, and are given only where an element's atoms differ by 0.05 e or more.", "A Bader charge is not an oxidation state: in a salt it's usually smaller, and in an alloy it also counts how the atoms share the space.", "Our own script averages the atoms' charges, and gives any maximum of the density on a bond between two like atoms of a non-metal or metalloid to those atoms.", "Electrons between the atoms, as in an electride, count as an atom's unless the density has a maximum there."], "values": {"mean_charges_e": {"Y": 1.54, "Ni": -1.23, "Zn": -0.74}, "charges_of_unlike_sites_e": {"Zn1": -0.56, "Zn2": -0.81, "Zn3": -0.76}, "mean_basin_volumes_Å3": {"Y": 16.5, "Ni": 19.3, "Zn": 23.0}}, "structure": {"cell": {"a": 6.911, "b": 3.587, "c": 8.884, "beta": 93.76}, "sites": [["Y", "2m", 0.253, 0, 0.556], ["Y", "2m", 0.3322, 0, 0.1392], ["Ni", "2n", 0.4378, 0.5, 0.3634], ["Zn", "1b", 0, 0.5, 0], ["Zn", "2n", 0.062, 0.5, 0.299], ["Zn", "2n", 0.2975, 0.5, 0.8396]], "relaxed_in": "r²SCAN", "starting_structure": "a guess, made by putting other elements into a known structure and scaling its cell"}, "ground_state": {"method": "r²SCAN", "program": "our DFT code", "energy_above_hull_meV_per_atom": 103, "magnetic_order": "none"}, "run_times": {"this_property": ["Our DFT code, r²SCAN single point with Bader charges (11 atoms, 400 k-points): 21 s on 16 vCPUs (AMD EPYC)."]}}